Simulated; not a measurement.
{"series": "Selective deposition: MoCl₅ [molybdenum pentachloride] on a layer of PhPO₃H₂ [phenylphosphonic acid] on each surface", "what_changes": "the surface", "about": "These values are gathered from the members' own records, and the series may have further members that aren't given here. A pair of members is compared in the methods that have both. The methods disagree on it if two put it in opposite orders, each by more than any stated margin, and it's otherwise too close to tell if one is within that margin. Signs are counted likewise. A percentage is null where the mean size is within the margin. Agreement between methods doesn't show that they're right.", "quantities": [{"quantity": "the whole precursor's adsorption energy on the full layer, in eV", "methods_and_checks": ["Plane-wave PAW DFT on slabs in the DFT code. Learned potentials proposed the structures, r²SCAN+rVV10 converged them, and any other method is a single point on those. Energies have no zero-point terms. Each member has the fastest of its searched reactions, by transition-state theory at 250 °C and 10 Pa, so the sort can change along the series. A product can fall back until its by-product leaves, or until a further step uses it up, which is assumed to take a second. An H atom that splits off an arriving molecule on a metal is assumed not to return. The layer is one packing in a small periodic cell, on an ideal slab, and a missing molecule repeats in every cell. A real layer has a range of gaps, and boundaries and dirt, and can spread aside to make room. A co-reactant can also change it, as by hydrolysing a silane's remaining ligands. So these numbers don't say whether a real film grows. No barrier in a layer has been checked against a measurement. Forty cases on layers were searched again, from another seed and with twice the effort. In r²SCAN+rVV10, 76 bound states moved by 0.06 eV on average (5% of the binding), and three were lower by 0.2 to 0.9 eV. 126 reactions' tops moved by 0.15 eV (13% of their mean distance from the gas's level): 12 were lower by 0.2 to 1.3 eV, and 14 higher by 0.2 to 1.0. So the fastest rate at 250 °C moved over a hundredfold on 17 of 75 faces. Both searches share their potentials and their rules for sites, and can miss the same path. These are calculated steps on ideal slabs, and no forecast of whether or where a film grows, even where the methods agree. A rule that we built on such steps called 22 of 50 published cases of selective deposition rightly (44%), where always saying “no selectivity” gets 25."], "members": [{"member": "amorphous Al₂O₃ with 7.2 OH per nm²", "r²SCAN+rVV10": -0.81, "rev-vdW-DF2": -0.72, "optB88-vdW": -0.99, "HSE06-D3(BJ)": -0.98}, {"member": "amorphous SiO₂ with 4.1 OH per nm²", "r²SCAN+rVV10": -0.63, "rev-vdW-DF2": -0.54, "optB88-vdW": -0.8, "HSE06-D3(BJ)": -0.76}, {"member": "bare Mo(110)", "note": "It's held by a transfer of charge, with no bond, and so this depends on its coverage.", "r²SCAN+rVV10": -2.85, "rev-vdW-DF2": -2.3, "optB88-vdW": -2.57}, {"member": "bare TiN(100)", "note": "It's held by a transfer of charge, with no bond, and so this depends on its coverage.", "r²SCAN+rVV10": -1.94, "rev-vdW-DF2": -1.49, "optB88-vdW": -1.75}, {"member": "bare W(110)", "note": "It's held by a transfer of charge, with no bond, and so this depends on its coverage.", "r²SCAN+rVV10": -2.75, "rev-vdW-DF2": -2.24, "optB88-vdW": -2.49}], "agreement": {"margin": 0.1, "all methods": {"on_each_member's_sign": {"agree": 5, "disagree": 0}, "on_each_pair's_order": {"agree": 9, "disagree": 0, "too_close_to_tell": 1}}, "rev-vdW-DF2 against r²SCAN+rVV10": {"on_each_member's_sign": {"agree": 5, "disagree": 0}, "on_each_pair's_order": {"agree": 9, "disagree": 0, "too_close_to_tell": 1}, "mean_difference": 0.338, "mean_absolute_difference_as_percent_of_the_mean_size": 18.8, "mean_absolute_difference_in_changes_between_members_as_percent_of_their_mean_size": 21.0}, "optB88-vdW against r²SCAN+rVV10": {"on_each_member's_sign": {"agree": 5, "disagree": 0}, "on_each_pair's_order": {"agree": 9, "disagree": 0, "too_close_to_tell": 1}, "mean_difference": 0.076, "mean_absolute_difference_as_percent_of_the_mean_size": 12.0, "mean_absolute_difference_in_changes_between_members_as_percent_of_their_mean_size": 21.2}, "HSE06-D3(BJ) against r²SCAN+rVV10": {"on_each_member's_sign": {"agree": 2, "disagree": 0}, "on_each_pair's_order": {"agree": 1, "disagree": 0}, "mean_difference": -0.15, "mean_absolute_difference_as_percent_of_the_mean_size": 20.8, "mean_absolute_difference_in_changes_between_members_as_percent_of_their_mean_size": 22.2}}}, {"quantity": "the energy of the fastest reaction's top on the full layer, from the reactants, in eV", "methods_and_checks": ["Plane-wave PAW DFT on slabs in the DFT code. Learned potentials proposed the structures, r²SCAN+rVV10 converged them, and any other method is a single point on those. Energies have no zero-point terms. Each member has the fastest of its searched reactions, by transition-state theory at 250 °C and 10 Pa, so the sort can change along the series. A product can fall back until its by-product leaves, or until a further step uses it up, which is assumed to take a second. An H atom that splits off an arriving molecule on a metal is assumed not to return. The layer is one packing in a small periodic cell, on an ideal slab, and a missing molecule repeats in every cell. A real layer has a range of gaps, and boundaries and dirt, and can spread aside to make room. A co-reactant can also change it, as by hydrolysing a silane's remaining ligands. So these numbers don't say whether a real film grows. No barrier in a layer has been checked against a measurement. Forty cases on layers were searched again, from another seed and with twice the effort. In r²SCAN+rVV10, 76 bound states moved by 0.06 eV on average (5% of the binding), and three were lower by 0.2 to 0.9 eV. 126 reactions' tops moved by 0.15 eV (13% of their mean distance from the gas's level): 12 were lower by 0.2 to 1.3 eV, and 14 higher by 0.2 to 1.0. So the fastest rate at 250 °C moved over a hundredfold on 17 of 75 faces. Both searches share their potentials and their rules for sites, and can miss the same path. These are calculated steps on ideal slabs, and no forecast of whether or where a film grows, even where the methods agree. A rule that we built on such steps called 22 of 50 published cases of selective deposition rightly (44%), where always saying “no selectivity” gets 25."], "members": [{"member": "amorphous Al₂O₃ with 7.2 OH per nm²", "note": "[C₆H₅O₃P]H* + MoCl₅ → [C₆H₅O₃P]MoCl₄* + HCl, where the inhibitor's group is in square brackets. Somewhere on its path other bonds changed too, or an inhibitor was pushed up.", "r²SCAN+rVV10": 1.42, "rev-vdW-DF2": 1.56, "optB88-vdW": 1.25, "HSE06-D3(BJ)": 1.4}, {"member": "amorphous SiO₂ with 4.1 OH per nm²", "note": "[C₆H₅O₃P]H* + MoCl₅ → [C₆H₅O₃P]MoCl₄* + HCl, where the inhibitor's group is in square brackets. Its top is a constrained structure, and no saddle. Its products apart lie higher still.", "r²SCAN+rVV10": -0.03, "rev-vdW-DF2": 0.08, "optB88-vdW": -0.24, "HSE06-D3(BJ)": 0.08}, {"member": "bare Mo(110)", "note": "MoCl₅ → MoCl₄* + Cl*, where the product has changes beyond this equation (1 more Cl parted from the Mo). Its top is a constrained structure, and no saddle. Somewhere on its path inhibitors have moved across the face, with no barrier calculated for that. Somewhere on its path other bonds changed too, or an inhibitor was pushed up.", "r²SCAN+rVV10": -1.57, "rev-vdW-DF2": -0.95, "optB88-vdW": -1.4}, {"member": "bare TiN(100)", "note": "MoCl₅ → MoCl₄* + Cl*. Its top is a constrained structure, and no saddle. Its product has a MoCl₄ with no bond to the face or the layer. Whether that would stay wasn't calculated.", "r²SCAN+rVV10": -0.5, "rev-vdW-DF2": 0.28, "optB88-vdW": -0.04}, {"member": "bare W(110)", "note": "[C₆H₅O₃P]H* + MoCl₅ → [C₆H₅O₃P]MoCl₄* + HCl, where the inhibitor's group is in square brackets.", "r²SCAN+rVV10": -2.1, "rev-vdW-DF2": -1.6, "optB88-vdW": -1.85}], "agreement": {"margin": 0.1, "all methods": {"on_each_member's_sign": {"agree": 3, "disagree": 1, "too_close_to_tell": 1}, "on_each_pair's_order": {"agree": 9, "disagree": 1}}, "rev-vdW-DF2 against r²SCAN+rVV10": {"on_each_member's_sign": {"agree": 3, "disagree": 1, "too_close_to_tell": 1}, "on_each_pair's_order": {"agree": 9, "disagree": 1}, "mean_difference": 0.43, "mean_absolute_difference_as_percent_of_the_mean_size": 38.3, "mean_absolute_difference_in_changes_between_members_as_percent_of_their_mean_size": 21.2}, "optB88-vdW against r²SCAN+rVV10": {"on_each_member's_sign": {"agree": 3, "disagree": 0, "too_close_to_tell": 2}, "on_each_pair's_order": {"agree": 9, "disagree": 1}, "mean_difference": 0.1, "mean_absolute_difference_as_percent_of_the_mean_size": 22.4, "mean_absolute_difference_in_changes_between_members_as_percent_of_their_mean_size": 20.5}, "HSE06-D3(BJ) against r²SCAN+rVV10": {"on_each_member's_sign": {"agree": 1, "disagree": 0, "too_close_to_tell": 1}, "on_each_pair's_order": {"agree": 1, "disagree": 0}, "mean_difference": 0.045, "mean_absolute_difference_as_percent_of_the_mean_size": 9.0, "mean_absolute_difference_in_changes_between_members_as_percent_of_their_mean_size": 9.0}}}, {"quantity": "the whole precursor's adsorption energy on the layer with one molecule missing, in eV", "methods_and_checks": ["Plane-wave PAW DFT on slabs in the DFT code. Learned potentials proposed the structures, r²SCAN+rVV10 converged them, and any other method is a single point on those. Energies have no zero-point terms. Each member has the fastest of its searched reactions, by transition-state theory at 250 °C and 10 Pa, so the sort can change along the series. A product can fall back until its by-product leaves, or until a further step uses it up, which is assumed to take a second. An H atom that splits off an arriving molecule on a metal is assumed not to return. The layer is one packing in a small periodic cell, on an ideal slab, and a missing molecule repeats in every cell. A real layer has a range of gaps, and boundaries and dirt, and can spread aside to make room. A co-reactant can also change it, as by hydrolysing a silane's remaining ligands. So these numbers don't say whether a real film grows. No barrier in a layer has been checked against a measurement. Forty cases on layers were searched again, from another seed and with twice the effort. In r²SCAN+rVV10, 76 bound states moved by 0.06 eV on average (5% of the binding), and three were lower by 0.2 to 0.9 eV. 126 reactions' tops moved by 0.15 eV (13% of their mean distance from the gas's level): 12 were lower by 0.2 to 1.3 eV, and 14 higher by 0.2 to 1.0. So the fastest rate at 250 °C moved over a hundredfold on 17 of 75 faces. Both searches share their potentials and their rules for sites, and can miss the same path. These are calculated steps on ideal slabs, and no forecast of whether or where a film grows, even where the methods agree. A rule that we built on such steps called 22 of 50 published cases of selective deposition rightly (44%), where always saying “no selectivity” gets 25."], "members": [{"member": "amorphous Al₂O₃ with 7.2 OH per nm²", "r²SCAN+rVV10": -1.13, "rev-vdW-DF2": -0.86, "optB88-vdW": -1.19, "HSE06-D3(BJ)": -1.26}, {"member": "amorphous SiO₂ with 4.1 OH per nm²", "r²SCAN+rVV10": -1.8, "rev-vdW-DF2": -1.55, "optB88-vdW": -1.89, "HSE06-D3(BJ)": -1.92}, {"member": "bare Mo(110)", "r²SCAN+rVV10": -7.26, "rev-vdW-DF2": -6.62, "optB88-vdW": -6.58}, {"member": "bare TiN(100)", "note": "It's held by a transfer of charge, with no bond, and so this depends on its coverage.", "r²SCAN+rVV10": -2.16, "rev-vdW-DF2": -1.66, "optB88-vdW": -1.96}, {"member": "bare W(110)", "r²SCAN+rVV10": -6.79, "rev-vdW-DF2": -6.13, "optB88-vdW": -6.06}], "agreement": {"margin": 0.1, "all methods": {"on_each_member's_sign": {"agree": 5, "disagree": 0}, "on_each_pair's_order": {"agree": 9, "disagree": 0, "too_close_to_tell": 1}}, "rev-vdW-DF2 against r²SCAN+rVV10": {"on_each_member's_sign": {"agree": 5, "disagree": 0}, "on_each_pair's_order": {"agree": 10, "disagree": 0}, "mean_difference": 0.464, "mean_absolute_difference_as_percent_of_the_mean_size": 12.1, "mean_absolute_difference_in_changes_between_members_as_percent_of_their_mean_size": 6.9}, "optB88-vdW against r²SCAN+rVV10": {"on_each_member's_sign": {"agree": 5, "disagree": 0}, "on_each_pair's_order": {"agree": 9, "disagree": 0, "too_close_to_tell": 1}, "mean_difference": 0.292, "mean_absolute_difference_as_percent_of_the_mean_size": 9.2, "mean_absolute_difference_in_changes_between_members_as_percent_of_their_mean_size": 13.8}, "HSE06-D3(BJ) against r²SCAN+rVV10": {"on_each_member's_sign": {"agree": 2, "disagree": 0}, "on_each_pair's_order": {"agree": 1, "disagree": 0}, "mean_difference": -0.125, "mean_absolute_difference_as_percent_of_the_mean_size": 8.5, "mean_absolute_difference_in_changes_between_members_as_percent_of_their_mean_size": 1.5}}}, {"quantity": "the energy of the fastest reaction's top on the layer with one molecule missing, from the reactants, in eV", "methods_and_checks": ["Plane-wave PAW DFT on slabs in the DFT code. Learned potentials proposed the structures, r²SCAN+rVV10 converged them, and any other method is a single point on those. Energies have no zero-point terms. Each member has the fastest of its searched reactions, by transition-state theory at 250 °C and 10 Pa, so the sort can change along the series. A product can fall back until its by-product leaves, or until a further step uses it up, which is assumed to take a second. An H atom that splits off an arriving molecule on a metal is assumed not to return. The layer is one packing in a small periodic cell, on an ideal slab, and a missing molecule repeats in every cell. A real layer has a range of gaps, and boundaries and dirt, and can spread aside to make room. A co-reactant can also change it, as by hydrolysing a silane's remaining ligands. So these numbers don't say whether a real film grows. No barrier in a layer has been checked against a measurement. Forty cases on layers were searched again, from another seed and with twice the effort. In r²SCAN+rVV10, 76 bound states moved by 0.06 eV on average (5% of the binding), and three were lower by 0.2 to 0.9 eV. 126 reactions' tops moved by 0.15 eV (13% of their mean distance from the gas's level): 12 were lower by 0.2 to 1.3 eV, and 14 higher by 0.2 to 1.0. So the fastest rate at 250 °C moved over a hundredfold on 17 of 75 faces. Both searches share their potentials and their rules for sites, and can miss the same path. These are calculated steps on ideal slabs, and no forecast of whether or where a film grows, even where the methods agree. A rule that we built on such steps called 22 of 50 published cases of selective deposition rightly (44%), where always saying “no selectivity” gets 25."], "members": [{"member": "amorphous Al₂O₃ with 7.2 OH per nm²", "note": "O–H* + MoCl₅ → O–MoCl₄* + HCl. Somewhere on its path other bonds changed too, or an inhibitor was pushed up.", "r²SCAN+rVV10": 0.15, "rev-vdW-DF2": 0.36, "optB88-vdW": 0.05, "HSE06-D3(BJ)": 0.1}, {"member": "amorphous SiO₂ with 4.1 OH per nm²", "note": "[C₆H₅O₃P]H* + MoCl₅ → [C₆H₅O₃P]MoCl₄* + HCl, where the inhibitor's group is in square brackets. Its top is a constrained structure, and no saddle. Its products apart lie higher still.", "r²SCAN+rVV10": -0.38, "rev-vdW-DF2": -0.27, "optB88-vdW": -0.56, "HSE06-D3(BJ)": -0.33}, {"member": "bare Mo(110)", "note": "MoCl₅ → MoCl₄* + Cl*. It's taken to have no barrier, which DFT didn't test."}, {"member": "bare TiN(100)", "note": "MoCl₅ → MoCl₄* + Cl*. Its top is a constrained structure, and no saddle. Its product has a MoCl₄ with no bond to the face or the layer. Whether that would stay wasn't calculated.", "r²SCAN+rVV10": -1.53, "rev-vdW-DF2": -0.88, "optB88-vdW": -1.28}, {"member": "bare W(110)", "note": "MoCl₅ → MoCl₄* + Cl*, where the product has changes beyond this equation (1 more Cl parted from the Mo). Its top is a constrained structure, and no saddle. Somewhere on its path other bonds changed too, or an inhibitor was pushed up.", "r²SCAN+rVV10": -6.74, "rev-vdW-DF2": -6.07, "optB88-vdW": -5.98}], "agreement": {"margin": 0.1, "all methods": {"on_each_member's_sign": {"agree": 3, "disagree": 0, "too_close_to_tell": 1}, "on_each_pair's_order": {"agree": 6, "disagree": 0}}, "rev-vdW-DF2 against r²SCAN+rVV10": {"on_each_member's_sign": {"agree": 4, "disagree": 0}, "on_each_pair's_order": {"agree": 6, "disagree": 0}, "mean_difference": 0.41, "mean_absolute_difference_as_percent_of_the_mean_size": 18.6, "mean_absolute_difference_in_changes_between_members_as_percent_of_their_mean_size": 9.7}, "optB88-vdW against r²SCAN+rVV10": {"on_each_member's_sign": {"agree": 3, "disagree": 0, "too_close_to_tell": 1}, "on_each_pair's_order": {"agree": 6, "disagree": 0}, "mean_difference": 0.182, "mean_absolute_difference_as_percent_of_the_mean_size": 14.7, "mean_absolute_difference_in_changes_between_members_as_percent_of_their_mean_size": 14.5}, "HSE06-D3(BJ) against r²SCAN+rVV10": {"on_each_member's_sign": {"agree": 1, "disagree": 0, "too_close_to_tell": 1}, "on_each_pair's_order": {"agree": 1, "disagree": 0}, "mean_difference": 0.0, "mean_absolute_difference_as_percent_of_the_mean_size": 18.9, "mean_absolute_difference_in_changes_between_members_as_percent_of_their_mean_size": 18.9}}}]}